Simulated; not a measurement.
{"formula": "Fr2NaScF6", "space_group": "Fm-3m", "property": "effective masses", "method": {"name": "r²SCAN without spin–orbit coupling or phonons, as the bare bands' conductivity masses, averaged over each edge's carriers at 300 K", "program": "The DFT code and BoltzTraP2 26.3.1"}, "notes": ["The distance to the next band is the least at one k-point, among the states within 0.1 eV of the edge.", "Spin–orbit coupling on its heavy atoms can change the masses markedly.", "Coordinates of k are in the reciprocal axes of the conventional cell.", "The remaining notes are on the crystal's structure and ground state.", "Nearly all the compounds of Fr from which the hull is built are copies of like elements' compounds, so a missing competing phase is likelier than usual.", "The gap of a halide in r²SCAN is typically 25 to 35% too narrow, by our tests.", "With spin–orbit coupling a gap in r²SCAN is usually too narrow, so it needn't be nearer the real one than the gap without."], "caution": "Some of these results are doubtful; see the notes after them.", "values": {"electron_mass_mₑ": 24, "electron_density_of_states_mass_mₑ": 32, "effective_density_of_conduction_states_at_300_K_per_cm3": 4.5e+21, "conduction_bottom_at": "Γ", "distance_to_the_next_conduction_band_eV": 0.0, "hole_mass_mₑ": 5.1, "hole_density_of_states_mass_mₑ": 23, "effective_density_of_valence_states_at_300_K_per_cm3": 2.8e+21, "valence_top_at": "near k = (0.33, 0.33, 0)", "distance_to_the_next_valence_band_eV": 0.0}, "structure": {"cell": {"a": 8.962}, "sites": [["Fr", "8c", 0.25, 0.25, 0.25], ["Na", "4a", 0, 0, 0], ["Sc", "4b", 0.5, 0.5, 0.5], ["F", "24e", 0.2725, 0, 0]], "relaxed_in": "r²SCAN", "starting_structure": "a guess, made by putting other elements into another crystal's structure, with its cell estimated from like compounds, by learned potentials and a fit to DFT's volumes"}, "ground_state": {"method": "r²SCAN", "program": "dft", "energy_above_hull_meV_per_atom": 0, "magnetic_order": "none"}, "notes_on_the_results": {"notes": ["Three bands meet at the conduction bottom, to within 5 meV.", "With spin–orbit coupling the valence top is at Γ, so the holes' masses may differ from these."], "on_the_method": {"known_error": "We have no test on bands as narrow as its electrons' and holes', whose masses depend strongly on the functional, and whose real carriers often hop as small polarons."}}, "run_times": {"this_property": ["r²SCAN single point with band energies, 3 runs (10 atoms, 4×4×4 k-mesh): from 3 s (bands at 1 k-point) to 11 s (bands at 120 k-points) on 4 vCPUs (AMD EPYC), summing to 19 s.", "r²SCAN single point with band energies, 3 runs (10 atoms, 4×4×4 k-mesh): from 8 s (bands at 253 k-points) to 10 s (bands at 320 k-points) on 16 vCPUs (AMD EPYC), summing to 27 s.", "BoltzTraP2, band interpolation and Boltzmann transport (10 atoms, 13 bands, 357 irreducible k-points): 9 s on 4 vCPUs (AMD EPYC).", "Together these used 9.1 vCPU-minutes."]}}